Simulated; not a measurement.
{"series": "Single impacts of F at 5 eV on monoclinic HfO₂(-111), along the normal, aimed at a point 0.1 Å from the highest atom of the first element in the host's formula", "what_changes": "the surface's ending or coverage, and with it the atoms at the aim", "about": "These values are gathered from the members' own records, and the series may have further members that aren't given here. A pair of members is compared in the methods that have both. The methods disagree on it if two put it in opposite orders, each by more than any stated margin, and it's otherwise too close to tell if one is within that margin. Signs are counted likewise. A percentage is null where the mean size is within the margin. Agreement between methods doesn't show that they're right.", "quantities": [{"quantity": "the share of its energy that the projectile takes away, in %", "methods_and_checks": ["Each value is from one trajectory of a neutral atom into a slab at rest, by Born–Oppenheimer dynamics in VASP in the functional that is named. It hasn't been checked against measurements. The periodic cells are small, which can change what leaves and the damage. Such cells were tested against much larger ones with Ar, on a learned potential. Where either cell lost an atom off its top, both lost as many in about 70%. The counts of broken bonds differed by 28% of their mean. Bonds are judged by distance."], "members": [{"member": "bare monoclinic HfO₂(-111)", "note": "In r²SCAN: The F is reflected, and keeps 1.42 eV (28.4% of its energy). Nothing else leaves within 142 fs. No bond is left broken or new. Its own record lists a doubt.", "r²SCAN": 28.4}, {"member": "fluorinated monoclinic HfO₂(-111), with 18.3 F per nm²", "note": "In r²SCAN: The F stays, and once relaxed lies 1.3 Å above the host's top, bonded to 1 Hf (2.01 Å). Nothing leaves within 235 fs. Once relaxed, the slab's remaining atoms are within 0.5 Å of their places, and no bond between them is broken or new. Its own record lists a doubt.", "r²SCAN": 0.0}]}, {"quantity": "the projectile's greatest depth beneath the top layer of Hf atoms, in Å", "methods_and_checks": ["Each value is from one trajectory of a neutral atom into a slab at rest, by Born–Oppenheimer dynamics in VASP in the functional that is named. It hasn't been checked against measurements. That layer's height is the one above which the slab at rest has about one such atom per 30 Å²."], "members": [{"member": "bare monoclinic HfO₂(-111)", "note": "Its highest Hf, which is bonded to 6 O, lies 0.3 Å above that layer, and its highest atom of any kind 1.2 Å. Its own record lists a doubt.", "r²SCAN": -1.77}, {"member": "fluorinated monoclinic HfO₂(-111), with 18.3 F per nm²", "note": "Its highest Hf, which is bonded to 3 O and 5 F, lies 0.3 Å above that layer, and its highest atom of any kind 2.1 Å. Its own record lists a doubt.", "r²SCAN": -1.3}]}, {"quantity": "the greatest kinetic energy of any of the slab's atoms, in eV", "methods_and_checks": ["Each value is from one trajectory of a neutral atom into a slab at rest, by Born–Oppenheimer dynamics in VASP in the functional that is named. It hasn't been checked against measurements."], "members": [{"member": "bare monoclinic HfO₂(-111)", "note": "Its own record lists a doubt.", "r²SCAN": 1.69}, {"member": "fluorinated monoclinic HfO₂(-111), with 18.3 F per nm²", "note": "Its own record lists a doubt.", "r²SCAN": 3.02}]}, {"quantity": "the potential energy at the step with the greatest force on the projectile, in eV", "methods_and_checks": ["Single points in VASP on structures from one r²SCAN trajectory for each member, counted from the slab at rest and the projectile far away. All the methods share those structures, and what an impact leaves is partly chance, so their agreement doesn't make a jump between members a trend. No such energy has been checked against a measurement."], "members": [{"member": "bare monoclinic HfO₂(-111)", "note": "Its own record lists a doubt.", "r²SCAN": 4.04, "r²SCAN+rVV10": 3.95, "PBEsol": 3.62, "RPBE": 4.74}, {"member": "fluorinated monoclinic HfO₂(-111), with 18.3 F per nm²", "note": "Its own record lists a doubt.", "r²SCAN": 2.34, "r²SCAN+rVV10": 2.28, "PBEsol": 1.85, "RPBE": 2.46}], "agreement": {"margin": 0.2, "all methods": {"on_each_member's_sign": {"agree": 2, "disagree": 0}, "on_each_pair's_order": {"agree": 1, "disagree": 0}}, "r²SCAN+rVV10 against r²SCAN": {"on_each_member's_sign": {"agree": 2, "disagree": 0}, "on_each_pair's_order": {"agree": 1, "disagree": 0}, "mean_difference": -0.075, "mean_absolute_difference_as_percent_of_the_mean_size": 2.4, "mean_absolute_difference_in_changes_between_members_as_percent_of_their_mean_size": 1.8}, "PBEsol against r²SCAN": {"on_each_member's_sign": {"agree": 2, "disagree": 0}, "on_each_pair's_order": {"agree": 1, "disagree": 0}, "mean_difference": -0.455, "mean_absolute_difference_as_percent_of_the_mean_size": 14.3, "mean_absolute_difference_in_changes_between_members_as_percent_of_their_mean_size": 4.1}, "RPBE against r²SCAN": {"on_each_member's_sign": {"agree": 2, "disagree": 0}, "on_each_pair's_order": {"agree": 1, "disagree": 0}, "mean_difference": 0.41, "mean_absolute_difference_as_percent_of_the_mean_size": 12.9, "mean_absolute_difference_in_changes_between_members_as_percent_of_their_mean_size": 34.1}}}]}